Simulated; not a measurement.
{"series": "The ideal strength of bixbyite-type crystals in tension along [1 0 0]", "what_changes": "the crystal", "about": "These values are gathered from the members' own records, and the series may have further members that aren't given here. A pair of members is compared in the methods that have both. The methods disagree on it if two put it in opposite orders, each by more than any stated margin, and it's otherwise too close to tell if one is within that margin. Signs are counted likewise. A percentage is null where the mean size is within the margin. Agreement between methods doesn't show that they're right.", "quantities": [{"quantity": "the peak stress, in GPa", "methods_and_checks": ["The ideal strength is the first peak of the true stress against the engineering strain, along a path that keeps the cell's periodicity and the symmetry that the load leaves. It is an upper bound for a crystal with no defects, and real ones usually fail far below it. Each functional followed its own path in VASP 6.6.1 (a patched build), but any value of HSE06's is an estimate from a single point. On the cases calculated so far, the main method missed its check against published measurements, most of them taken from abstracts or at second hand: the limit in tension should be at least the strength of the best whiskers, nanowires and sheets, and was 2.4 times that at the median of 31 axes. But it was over 10% below in 5, mostly fcc metals along [1 1 0], whose measurements are themselves doubtful. Over all, the order was right in 84% of the pairs whose measurements differ by over 30%."], "members": [{"member": "bixbyite-type Y2O3", "note": "In r²SCAN the path becomes unstable at about 18.5% strain and 34.4 GPa, which is 90% of its highest stress, by a soft phonon at Γ. Beyond that the crystal would leave this path. It may fail there, or turn into a less symmetric form that carries more, which wasn't followed. In PBEsol the structure changes abruptly, or the stress dips, just past 21.9% strain and 38.7 GPa, so its highest stress may be another form's.", "r2SCAN": 38.4, "PBEsol": 38.8, "RPBE": 33.6, "HSE06": 39.6}, {"member": "bixbyite-type In2O3", "note": "In r²SCAN the path becomes unstable at about 16.9% strain and 30.8 GPa, which is 97% of its highest stress, by a soft phonon at Γ. Beyond that the crystal would leave this path. It may fail there, or turn into a less symmetric form that carries more, which wasn't followed.", "r2SCAN": 31.7, "PBEsol": 29.7, "RPBE": 23.4, "HSE06": 31.7}], "agreement": {"margin": 0.2, "all methods": {"on_each_member's_sign": {"agree": 2, "disagree": 0}, "on_each_pair's_order": {"agree": 1, "disagree": 0}}, "PBEsol against r2SCAN": {"on_each_member's_sign": {"agree": 2, "disagree": 0}, "on_each_pair's_order": {"agree": 1, "disagree": 0}, "mean_difference": -0.8, "mean_absolute_difference_as_percent_of_the_mean_size": 3.4, "mean_absolute_difference_in_changes_between_members_as_percent_of_their_mean_size": 35.8}, "RPBE against r2SCAN": {"on_each_member's_sign": {"agree": 2, "disagree": 0}, "on_each_pair's_order": {"agree": 1, "disagree": 0}, "mean_difference": -6.55, "mean_absolute_difference_as_percent_of_the_mean_size": 18.7, "mean_absolute_difference_in_changes_between_members_as_percent_of_their_mean_size": 52.2}, "HSE06 against r2SCAN": {"on_each_member's_sign": {"agree": 2, "disagree": 0}, "on_each_pair's_order": {"agree": 1, "disagree": 0}, "mean_difference": 0.6, "mean_absolute_difference_as_percent_of_the_mean_size": 1.7, "mean_absolute_difference_in_changes_between_members_as_percent_of_their_mean_size": 17.9}}}, {"quantity": "the strain at the peak, in per cent", "methods_and_checks": ["The ideal strength is the first peak of the true stress against the engineering strain, along a path that keeps the cell's periodicity and the symmetry that the load leaves. It is an upper bound for a crystal with no defects, and real ones usually fail far below it. Each functional followed its own path in VASP 6.6.1 (a patched build), but any value of HSE06's is an estimate from a single point. On the cases calculated so far, the main method missed its check against published measurements, most of them taken from abstracts or at second hand: the limit in tension should be at least the strength of the best whiskers, nanowires and sheets, and was 2.4 times that at the median of 31 axes. But it was over 10% below in 5, mostly fcc metals along [1 1 0], whose measurements are themselves doubtful. Over all, the order was right in 84% of the pairs whose measurements differ by over 30%."], "members": [{"member": "bixbyite-type Y2O3", "note": "In r²SCAN the path becomes unstable at about 18.5% strain and 34.4 GPa, which is 90% of its highest stress, by a soft phonon at Γ. Beyond that the crystal would leave this path. It may fail there, or turn into a less symmetric form that carries more, which wasn't followed. In PBEsol the structure changes abruptly, or the stress dips, just past 21.9% strain and 38.7 GPa, so its highest stress may be another form's.", "r2SCAN": 21.2, "PBEsol": 22.2, "RPBE": 21.2}, {"member": "bixbyite-type In2O3", "note": "In r²SCAN the path becomes unstable at about 16.9% strain and 30.8 GPa, which is 97% of its highest stress, by a soft phonon at Γ. Beyond that the crystal would leave this path. It may fail there, or turn into a less symmetric form that carries more, which wasn't followed.", "r2SCAN": 19.0, "PBEsol": 19.0, "RPBE": 17.5}], "agreement": {"margin": 2.0, "all methods": {"on_each_member's_sign": {"agree": 2, "disagree": 0}, "on_each_pair's_order": {"agree": 1, "disagree": 0}}, "PBEsol against r2SCAN": {"on_each_member's_sign": {"agree": 2, "disagree": 0}, "on_each_pair's_order": {"agree": 1, "disagree": 0}, "mean_difference": 0.5, "mean_absolute_difference_as_percent_of_the_mean_size": 2.5, "mean_absolute_difference_in_changes_between_members_as_percent_of_their_mean_size": 45.5}, "RPBE against r2SCAN": {"on_each_member's_sign": {"agree": 2, "disagree": 0}, "on_each_pair's_order": {"agree": 1, "disagree": 0}, "mean_difference": -0.75, "mean_absolute_difference_as_percent_of_the_mean_size": 3.7, "mean_absolute_difference_in_changes_between_members_as_percent_of_their_mean_size": 68.2}}}]}